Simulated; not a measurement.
{"material": "amorphous Si₆₄Al₂₁Ta₁₅ oxynitride with 38% N", "family": "silicate, aluminate and oxynitride glasses", "design": {"Al": 21, "Mg": 0, "Sr": 0, "La": 0, "Y": 0, "Sc": 0, "Ta": 15, "Ti": 0, "nitrogen": 38}, "nominal_atomic_percent": {"Si": 24.1, "Al": 7.91, "Ta": 5.65, "O": 38.65, "N": 23.69}, "method": "One small cell of this glass, which a learned potential quenched from the melt. r²SCAN in the DFT code relaxed the atoms without spin, in a cell whose volume the potential had set, and HSE06 was run on the result. A gap lies between a cell's highest filled and lowest empty levels at Γ, so tail and defect states count. The formation energy is from the elements' crystals and O₂ and N₂ molecules, with no correction. The quench is many orders of magnitude faster than any real melt's, and the glass has no hydrogen or pores, so a deposited film may be denser or lighter. This composition may crystallise, unmix or lose nitrogen when it is really melted.", "check_against_measurements": "None of these values has been checked against measurements.", "atoms_in_the_cell": {"Al": 6, "N": 19, "O": 31, "Si": 19, "Ta": 5}, "shows_crystalline_order": false, "formation_energy_ev_per_atom": -2.156, "r2scan_gap_ev": 2.736, "hse06_gap_ev": 3.647, "relaxation": {"converged": true, "steps": 7, "energy_change_ev": -0.27, "largest_force_left_ev_per_angstrom": 0.025}, "structure_from_the_learned_potential": {"cubic_cell_side_angstrom": 10.11, "positions_angstrom": {"Al": [[3.221, 5.129, 9.505], [6.694, 9.096, 9.442], [2.106, 7.304, 3.241], [3.64, 8.052, 9.268], [3.716, 9.34, 5.503], [2.5, 6.934, 6.539]], "N": [[8.697, 1.943, 7.271], [2.837, 3.042, 3.207], [4.844, 9.66, 9.263], [8.658, 9.373, 6.317], [5.528, 9.083, 6.362], [8.281, 6.438, 5.672], [4.258, 4.184, 8.303], [8.599, 1.258, 4.549], [5.627, 5.845, 6.345], [4.695, 4.919, 2.075], [3.11, 0.012, 7.056], [3.871, 7.279, 7.661], [0.687, 7.238, 7.009], [2.79, 5.147, 6.087], [3.598, 0.413, 1.617], [9.523, 4.915, 7.804], [7.839, 3.97, 5.798], [6.398, 1.472, 5.551], [3.998, 0.771, 4.514]], "O": [[7.097, 8.755, 3.602], [6.477, 7.62, 8.47], [2.848, 7.898, 5.033], [2.236, 5.407, 3.268], [2.653, 1.228, 9.327], [4.488, 3.373, 5.642], [7.371, 3.866, 1.775], [9.632, 5.245, 1.557], [9.718, 6.918, 9.655], [9.721, 2.938, 2.759], [1.833, 5.766, 8.768], [0.542, 7.817, 4.093], [4.934, 2.216, 0.105], [5.288, 1.643, 7.759], [0.266, 4.939, 5.064], [6.781, 3.538, 8.829], [0.887, 0.635, 3.189], [1.27, 7.277, 1.662], [4.035, 6.639, 0.189], [8.765, 7.66, 1.891], [3.787, 7.515, 2.665], [6.566, 5.251, 3.819], [6.243, 6.996, 1.735], [5.64, 2.743, 3.371], [0.484, 0.294, 7.989], [2.53, 4.245, 0.724], [0.914, 2.439, 5.035], [6.916, 9.349, 1.02], [9.251, 3.042, 0.163], [8.009, 10.014, 8.812], [2.096, 8.809, 9.294]], "Si": [[9.946, 6.811, 1.177], [3.08, 4.372, 2.195], [7.277, 8.206, 2.051], [8.987, 3.79, 1.619], [4.323, 4.679, 6.667], [9.171, 5.014, 6.123], [4.69, 6.614, 1.732], [4.728, 0.121, 7.602], [5.471, 7.394, 7.208], [7.908, 2.277, 5.741], [9.03, 0.284, 7.667], [6.926, 5.412, 5.36], [2.02, 0.035, 8.379], [10.03, 1.77, 3.869], [6.08, 4.158, 2.717], [4.004, 0.855, 0.098], [5.056, 2.107, 4.765], [0.386, 6.27, 8.402], [5.25, 2.918, 8.787]], "Ta": [[9.655, 7.817, 5.618], [8.587, 3.368, 8.556], [1.938, 4.083, 4.768], [7.184, 9.848, 5.123], [2.754, 1.105, 3.056]]}}, "structure_relaxed_by_dft": {"cubic_cell_side_angstrom": 10.11, "positions_angstrom": {"Al": [[3.245, 5.159, 9.477], [6.668, 9.084, 9.452], [2.143, 7.304, 3.243], [3.608, 8.061, 9.291], [3.735, 9.343, 5.503], [2.499, 6.943, 6.529]], "N": [[8.699, 1.936, 7.263], [2.818, 3.035, 3.164], [4.808, 9.649, 9.293], [8.642, 9.389, 6.268], [5.536, 9.084, 6.391], [8.254, 6.441, 5.668], [4.246, 4.173, 8.278], [8.583, 1.337, 4.516], [5.594, 5.869, 6.324], [4.727, 4.91, 2.077], [3.103, 10.071, 7.06], [3.861, 7.262, 7.686], [0.663, 7.249, 6.993], [2.761, 5.139, 6.062], [3.511, 0.401, 1.608], [9.535, 4.95, 7.803], [7.821, 3.988, 5.926], [6.406, 1.495, 5.585], [4.058, 0.736, 4.478]], "O": [[7.146, 8.75, 3.634], [6.495, 7.611, 8.466], [2.872, 7.9, 5.019], [2.264, 5.409, 3.243], [2.643, 1.238, 9.289], [4.527, 3.384, 5.621], [7.404, 3.84, 1.789], [9.66, 5.247, 1.603], [9.721, 6.926, 9.696], [9.798, 2.889, 2.704], [1.833, 5.794, 8.766], [0.567, 7.78, 4.122], [4.883, 2.234, 0.107], [5.257, 1.629, 7.768], [0.201, 4.954, 5.006], [6.752, 3.543, 8.853], [0.89, 0.565, 3.246], [1.295, 7.277, 1.675], [4.063, 6.647, 0.199], [8.797, 7.67, 1.941], [3.817, 7.522, 2.657], [6.619, 5.185, 3.842], [6.281, 6.991, 1.762], [5.655, 2.722, 3.369], [0.464, 0.259, 7.973], [2.544, 4.283, 0.697], [0.956, 2.441, 5.015], [6.946, 9.34, 1.026], [9.244, 3.12, 0.102], [7.967, 10.019, 8.789], [2.06, 8.807, 9.289]], "Si": [[9.965, 6.815, 1.216], [3.11, 4.352, 2.164], [7.303, 8.211, 2.065], [9.018, 3.788, 1.614], [4.301, 4.68, 6.647], [9.169, 5.045, 6.142], [4.722, 6.604, 1.738], [4.701, 0.102, 7.63], [5.464, 7.384, 7.236], [7.914, 2.301, 5.734], [9.008, 0.279, 7.663], [6.908, 5.404, 5.385], [2.007, 0.026, 8.374], [10.062, 1.745, 3.866], [6.103, 4.133, 2.719], [3.96, 0.864, 0.105], [5.059, 2.096, 4.759], [0.382, 6.29, 8.429], [5.227, 2.906, 8.78]], "Ta": [[9.627, 7.803, 5.596], [8.558, 3.392, 8.511], [1.879, 4.125, 4.71], [7.139, 9.864, 5.145], [2.744, 1.118, 3.07]]}}, "run_times": ["a learned potential's quench at 7 K/ps in LAMMPS, 4 melts to a run, 4 runs (398 to 404 atoms): 4,246 to 4,411 s each on 4 vCPUs (AMD EPYC).", "a learned potential's quench of 6 small cells in LAMMPS (80 atoms): 305 s on 4 vCPUs (AMD EPYC).", "r²SCAN relaxation, 6 runs (77 to 82 atoms): 25 to 61 s each on 16 vCPUs (AMD EPYC, Intel Xeon).", "r²SCAN single point, 6 runs (77 to 82 atoms): 7 to 12 s each on 16 vCPUs (AMD EPYC, Intel Xeon).", "HSE06 single point, 6 runs (77 to 82 atoms): 13 to 21 s each on 16 vCPUs (AMD EPYC, Intel Xeon)."]}